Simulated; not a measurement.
{"material": "Fm-3m RbBr(110) on Cc Cu₂SiSe₃(010)", "family": "junctions of semiconductors and insulators", "design": {"substrate": "Cu2SiSe3", "film": "RbBr", "fit": 1}, "method": "One abrupt interface between two stoichiometric slabs in vacuum, at 0 K, with the film strained to the substrate. Indices are on the axes of each space group's standard setting. Each crystal was relaxed beforehand in r²SCAN+rVV10 in VASP. The learned potential PET-MAD ranked its faces and endings, and with D3 chose the arrangement, and but for magnetic metals and some other magnets set the film's thinning and inner displacements and each slab's far face, which DFT holds as they are. r²SCAN+rVV10 in our DFT code (PAW, 480 eV, dipole correction) relaxed up to 6 Å on each side of the interface, and the same atoms of each slab alone, for up to three pairs of endings. The values are those of the pair with the highest work of separation less the cost of its two cuts, which is the potential's less what the bare slabs gain in DFT. Band edges are those of the unstrained bulk crystals in HSE06, plus any spin–orbit shift from r²SCAN in VASP, lined up by the atoms' potentials in each slab's middle, and followed to the interface along any field there.", "check_against_measurements": {"summary": "The valence offsets were compared with published measurements on 103 pairs, whatever face was measured, and the conduction offsets on 40, many of them derived from measured gaps. They were 0.91 and 0.93 eV off (root mean square). Half of the valence offsets were within 0.38 eV, but 19 missed by over 1 eV, and the worst by 3.9 eV. Sorted afterwards, those with a face that is said to be made neutral by a partly filled plane, or with a warning of a field, did no better than predicting no change, and those with a gap of over 6 eV were about 1.2 eV off. The work and the dipole are unchecked. About a fifth of the library was added after this comparison: most of its magnets, ordered alloys and semimetals, every crystal of over 24 atoms, and those with Pr, Nd or a noble gas.", "properties": {"valence offset": {"bar": "missed, with a mean error in a change of 0.92 eV, against a bar of 0.35 and 1.76 for predicting no change", "least_change_taken_as_resolved": "0.95 eV"}, "conduction offset": {"bar": "missed, with a mean error in a change of 0.70 eV, against a bar of 0.35 and 1.42 for predicting no change", "least_change_taken_as_resolved": "0.95 eV"}}}, "known_limit": "Our DFT code often warns that a k-mesh, which is shifted off Γ, lacks the crystal's symmetry. For 107 bulk crystals with that warning, the HSE06 gaps were within 0.1 eV of VASP's. Its effect on the slabs is untested.", "warnings": ["Nothing tests how far the two crystals would react in time, or whether this interface could be grown. Other faces, endings or oxygen contents can give very different values."], "caution": "Some of these results are doubtful; see the notes after them.", "substrate": {"formula": "Cu2SiSe3", "space_group": "Cc", "lattice_lengths_A": [6.653, 11.686, 6.659], "face": "(010)", "cells_in_the_ending": 1, "outer_planes_before_relaxing": "CuSiSe₂, Cu₂Se₂ at 2.0 Å", "on_the_relaxed_bare_face": "each element's outermost atom lies at a depth of 0.0 Å for Se, 0.9 Å for Si and 1.0 Å for Cu", "hse06_gap_eV": 1.41, "r2scan_rvv10_gap_without_spin_orbit_coupling_eV": 0.71, "spin_orbit_coupling_included": true, "bare_ionisation_energy_eV": 5.52, "bare_electron_affinity_eV": 4.11}, "film": {"formula": "RbBr", "space_group": "Fm-3m", "lattice_lengths_A": [6.857, 6.857, 6.857], "face": "(110)", "cells_in_the_ending": 1, "outer_planes_before_relaxing": "RbBr, RbBr at 2.4 Å", "on_the_relaxed_bare_face": "each element's outermost atom lies at a depth of 0.0 Å for Br and 0.0 Å for Rb", "note": "The lattice lengths are the unstrained crystal's, and the bare levels the strained film's.", "hse06_gap_eV": 5.36, "r2scan_rvv10_gap_without_spin_orbit_coupling_eV": 4.85, "spin_orbit_coupling_included": true, "bare_ionisation_energy_eV": 6.38, "bare_electron_affinity_eV": 1.02}, "fit": "4 cells of RbBr(110) on 3 of Cu₂SiSe₃(010), with [001] along [001], in 126.1 Å² and 208 atoms; the film is strained by −1.7% and −3.5% in the plane and +2.0% along its normal", "values": {"valence_offset_eV": -1.87, "conduction_offset_eV": 2.08, "work_of_separation_J_per_m2": 0.27, "shortest_distance_across_A": 2.31, "interface_dipole_eV": -1.01, "alignment": "straddling (type I), with the lower conduction edge in Cu₂SiSe₃ and the higher valence edge in Cu₂SiSe₃"}, "standard_errors": {}, "definitions": {"valence_offset_eV": "The film's valence edge less the substrate's.", "conduction_offset_eV": "The film's conduction edge less the substrate's.", "work_of_separation_J_per_m2": "The energy to part the interface into two relaxed slabs, with the film still strained.", "shortest_distance_across_A": "The shortest distance between an atom of the substrate and one of the film.", "interface_dipole_eV": "How far joining raises the film's levels against the substrate's, from where a common vacuum level puts them."}, "search": ["the learned potential PET-MAD, with D3's dispersion, relaxed 32 placings, and has a work of separation of 0.29 J/m² for this one", "Cu₂SiSe₃ ends, before relaxing and in one cell of its face, in CuSiSe₂, Cu₂Se₂ at 2.0 Å", "RbBr ends, before relaxing and in one cell of its face, in RbBr, RbBr at 2.4 Å"], "other_endings": [], "bonding": "shortest distance across 2.31 Å (Br–Si, the film's atom first); contacts within 1.17 times their covalent radii and 0.7 Å of both atoms' shortest: Br–Si 0.8 per nm² at 2.31 Å, Rb–Se 5.6 per nm² at 3.42–3.98 Å, Rb–Cu 1.6 per nm² at 3.43–3.94 Å", "structure": {"cell_A": [[2.108, 6.317, 0.0], [-17.851, 6.317, 0.0], [0.0, 0.0, 56.0]], "symbols": "Se Se Si Cu Se Cu Cu Se Cu Si Se Se Se Se Si Cu Se Cu Cu Se Cu Si Se Se Se Se Si Cu Se Cu Cu Se Cu Si Se Se Se Se Si Cu Se Cu Cu Se Cu Si Se Se Se Se Si Cu Se Cu Cu Se Cu Si Se Se Se Se Si Cu Se Cu Cu Se Cu Si Se Se Se Se Si Cu Se Cu Cu Se Cu Si Se Se Se Se Si Cu Se Cu Cu Se Cu Si Se Se Se Se Si Cu Se Cu Cu Se Cu Si Se Se Se Se Si Cu Se Cu Cu Se Cu Si Se Se Se Se Si Cu Se Cu Cu Se Cu Si Se Se Se Se Si Cu Se Cu Cu Se Cu Si Se Se Rb Br Rb Br Rb Br Rb Br Rb Br Rb Br Rb Br Rb Br Rb Br Rb Br Rb Br Rb Br Rb Br Rb Br Rb Br Rb Br Rb Br Rb Br Rb Br Rb Br Rb Br Rb Br Rb Br Rb Br Rb Br Rb Br Rb Br Rb Br Rb Br Rb Br Rb Br Rb Br", "substrate_atoms": 144, "positions_from_the_learned_potential_A": [[-8.83, 5.41, 7.01], [-6.58, 2.44, 7.17], [-8.46, 3.4, 7.87], [-10.63, 6.58, 8.02], [-7.8, 8.61, 9.17], [-7.94, 6.15, 9.11], [-10.09, 9.39, 9.26], [-5.58, 5.5, 9.39], [-6.84, 9.48, 11.17], [-11.1, 6.16, 11.2], [-8.92, 5.55, 11.23], [-4.54, 8.56, 11.28], [-5.6, 5.4, 13.13], [-7.85, 8.7, 13.2], [-10.02, 9.32, 13.2], [-7.87, 6.31, 13.22], [-6.61, 2.36, 15.04], [-11.14, 6.3, 15.07], [-8.87, 3.14, 15.19], [-8.89, 5.52, 15.22], [-10.14, 9.47, 17.03], [-7.75, 6.16, 17.06], [-5.58, 5.54, 17.06], [-7.87, 8.56, 17.13], [-8.92, 5.4, 18.97], [-6.63, 2.39, 19.04], [-6.69, 9.32, 19.04], [-11.2, 6.31, 19.07], [-7.83, 8.67, 20.88], [-7.82, 6.3, 20.91], [-10.09, 9.46, 21.03], [-5.56, 5.52, 21.06], [-6.82, 9.47, 22.88], [-11.07, 6.16, 22.9], [-8.9, 5.54, 22.9], [-4.54, 8.56, 22.97], [-5.62, 5.4, 24.8], [-7.85, 8.74, 24.89], [-10.02, 9.31, 24.88], [-7.89, 6.36, 24.89], [-4.59, 8.63, 26.7], [-10.97, 6.17, 26.73], [-6.96, 9.42, 27.03], [-8.73, 5.47, 26.91], [-9.57, 9.79, 28.04], [-7.73, 6.37, 28.73], [-5.56, 5.68, 29.01], [-7.8, 8.61, 29.1], [-2.18, 5.41, 7.01], [0.07, 2.44, 7.17], [-1.81, 3.4, 7.87], [-3.98, 6.58, 8.02], [-3.25, 2.3, 9.17], [-1.29, 6.15, 9.11], [-5.55, 3.07, 9.26], [1.07, 5.5, 9.39], [-2.29, 3.16, 11.17], [-4.44, 6.16, 11.2], [-2.27, 5.55, 11.23], [0.01, 2.24, 11.28], [1.05, 5.4, 13.13], [-3.3, 2.39, 13.2], [-5.47, 3.01, 13.2], [-1.22, 6.31, 13.22], [0.04, 2.36, 15.04], [-4.49, 6.3, 15.07], [-2.22, 3.14, 15.19], [-2.23, 5.52, 15.22], [-5.6, 3.16, 17.03], [-1.09, 6.16, 17.06], [1.08, 5.54, 17.06], [-3.33, 2.25, 17.13], [-2.27, 5.4, 18.97], [0.02, 2.39, 19.04], [-2.15, 3.01, 19.04], [-4.54, 6.31, 19.07], [-3.29, 2.36, 20.88], [-1.16, 6.3, 20.91], [-5.54, 3.14, 21.03], [1.09, 5.52, 21.06], [-2.27, 3.16, 22.88], [-4.42, 6.16, 22.9], [-2.25, 5.54, 22.9], [0.0, 2.25, 22.97], [1.04, 5.37, 24.8], [-3.39, 2.34, 24.77], [-5.55, 3.01, 24.9], [-1.25, 6.3, 25.16], [0.06, 2.27, 26.72], [-4.58, 6.19, 26.87], [-2.31, 2.66, 26.88], [-2.39, 5.21, 26.93], [-5.16, 3.57, 28.02], [-0.83, 6.62, 27.73], [0.9, 5.62, 28.79], [-3.44, 2.17, 28.92], [-13.38, 11.73, 7.01], [-11.13, 8.76, 7.17], [-13.01, 9.71, 7.87], [-17.29, 6.58, 8.02], [-14.45, 8.61, 9.17], [-14.59, 6.15, 9.11], [-16.75, 9.39, 9.26], [-12.23, 5.5, 9.39], [-13.49, 9.48, 11.17], [-15.64, 12.47, 11.2], [-15.57, 5.55, 11.23], [-11.19, 8.56, 11.28], [-12.25, 5.4, 13.13], [-14.5, 8.7, 13.2], [-16.67, 9.32, 13.2], [-14.52, 6.31, 13.22], [-11.16, 8.67, 15.04], [-17.8, 6.3, 15.07], [-13.42, 9.46, 15.19], [-15.54, 5.52, 15.22], [-16.8, 9.47, 17.03], [-14.4, 6.16, 17.06], [-12.23, 5.54, 17.06], [-14.52, 8.56, 17.13], [-13.47, 11.72, 18.97], [-11.18, 8.7, 19.04], [-13.35, 9.32, 19.04], [-15.74, 12.63, 19.07], [-14.49, 8.67, 20.88], [-14.47, 6.3, 20.91], [-16.74, 9.46, 21.03], [-12.21, 5.52, 21.06], [-13.47, 9.47, 22.88], [-15.62, 12.48, 22.9], [-15.56, 5.54, 22.9], [-11.2, 8.56, 22.97], [-12.24, 5.4, 24.8], [-14.54, 8.66, 24.83], [-16.7, 9.3, 24.89], [-14.56, 6.28, 25.09], [-11.12, 8.6, 26.7], [-15.66, 12.48, 26.81], [-13.52, 8.96, 26.99], [-13.48, 11.56, 26.97], [-16.3, 9.76, 28.15], [-14.07, 6.63, 27.87], [-12.22, 5.68, 28.71], [-14.56, 8.47, 29.09], [-0.61, 3.51, 48.98], [0.46, 6.66, 48.99], [-15.16, 12.19, 46.59], [-16.22, 9.04, 46.59], [-0.6, 3.5, 44.08], [0.45, 6.66, 44.08], [-15.17, 12.19, 41.61], [-16.22, 9.03, 41.61], [-0.6, 3.5, 39.14], [0.45, 6.66, 39.14], [-15.17, 12.19, 36.67], [-16.22, 9.03, 36.67], [-0.71, 3.48, 34.23], [0.54, 6.62, 34.27], [-16.96, 6.29, 31.56], [-16.37, 9.59, 31.84], [-5.07, 5.09, 48.98], [-4.0, 8.24, 48.99], [-1.77, 7.46, 46.59], [-2.84, 4.3, 46.59], [-5.06, 5.08, 44.08], [-4.01, 8.24, 44.08], [-1.78, 7.45, 41.61], [-2.83, 4.29, 41.61], [-5.06, 5.08, 39.14], [-4.01, 8.24, 39.14], [-1.78, 7.45, 36.67], [-2.83, 4.29, 36.67], [-5.2, 4.84, 34.32], [-4.07, 7.94, 34.02], [-1.48, 6.58, 31.7], [-3.31, 3.8, 31.93], [-9.54, 6.67, 48.98], [-8.46, 9.82, 48.99], [-6.23, 9.04, 46.59], [-7.3, 5.88, 46.59], [-9.53, 6.66, 44.08], [-8.47, 9.82, 44.08], [-6.24, 9.03, 41.61], [-7.3, 5.87, 41.61], [-9.53, 6.66, 39.14], [-8.47, 9.82, 39.14], [-6.24, 9.03, 36.67], [-7.3, 5.87, 36.67], [-9.51, 6.76, 34.12], [-8.27, 9.86, 34.19], [-6.87, 2.61, 30.8], [-8.81, 5.48, 30.58], [-14.0, 8.25, 48.98], [-12.93, 11.4, 48.99], [-10.7, 10.62, 46.59], [-11.76, 7.46, 46.59], [-13.99, 8.24, 44.08], [-12.94, 11.4, 44.08], [-10.7, 10.61, 41.61], [-11.76, 7.45, 41.61], [-13.99, 8.24, 39.14], [-12.94, 11.4, 39.14], [-10.7, 10.61, 36.67], [-11.76, 7.45, 36.67], [-14.07, 8.45, 34.15], [-12.87, 11.55, 34.15], [-10.49, 10.55, 31.78], [-11.84, 7.55, 31.97]], "relaxed_positions_A": [[-8.83, 5.41, 7.01], [-6.58, 2.44, 7.17], [-8.46, 3.4, 7.87], [-10.63, 6.58, 8.02], [-7.8, 8.61, 9.17], [-7.94, 6.15, 9.11], [-10.09, 9.39, 9.26], [-5.58, 5.5, 9.39], [-6.84, 9.48, 11.17], [-11.1, 6.16, 11.2], [-8.92, 5.55, 11.23], [-4.54, 8.56, 11.28], [-5.6, 5.4, 13.13], [-7.85, 8.7, 13.2], [-10.02, 9.32, 13.2], [-7.87, 6.31, 13.22], [-6.61, 2.36, 15.04], [-11.14, 6.3, 15.07], [-8.87, 3.14, 15.19], [-8.89, 5.52, 15.22], [-10.14, 9.47, 17.03], [-7.75, 6.16, 17.06], [-5.58, 5.54, 17.06], [-7.87, 8.56, 17.13], [-8.92, 5.4, 18.97], [-6.63, 2.39, 19.04], [-6.69, 9.32, 19.04], [-11.2, 6.31, 19.07], [-7.83, 8.67, 20.88], [-7.82, 6.3, 20.91], [-10.09, 9.46, 21.03], [-5.56, 5.52, 21.06], [-6.82, 9.47, 22.88], [-11.07, 6.16, 22.9], [-8.9, 5.54, 22.9], [-4.54, 8.56, 22.97], [-5.61, 5.4, 24.81], [-7.84, 8.74, 24.9], [-10.02, 9.31, 24.87], [-7.87, 6.36, 24.9], [-4.59, 8.64, 26.71], [-10.98, 6.16, 26.74], [-6.96, 9.42, 27.04], [-8.73, 5.47, 26.91], [-9.59, 9.81, 28.06], [-7.74, 6.37, 28.74], [-5.56, 5.68, 29.0], [-7.81, 8.62, 29.1], [-2.18, 5.41, 7.01], [0.07, 2.44, 7.17], [-1.81, 3.4, 7.87], [-3.98, 6.58, 8.02], [-3.25, 2.3, 9.17], [-1.29, 6.15, 9.11], [-5.55, 3.07, 9.26], [1.07, 5.5, 9.39], [-2.29, 3.16, 11.17], [-4.44, 6.16, 11.2], [-2.27, 5.55, 11.23], [0.01, 2.24, 11.28], [1.05, 5.4, 13.13], [-3.3, 2.39, 13.2], [-5.47, 3.01, 13.2], [-1.22, 6.31, 13.22], [0.04, 2.36, 15.04], [-4.49, 6.3, 15.07], [-2.22, 3.14, 15.19], [-2.23, 5.52, 15.22], [-5.6, 3.16, 17.03], [-1.09, 6.16, 17.06], [1.08, 5.54, 17.06], [-3.33, 2.25, 17.13], [-2.27, 5.4, 18.97], [0.02, 2.39, 19.04], [-2.15, 3.01, 19.04], [-4.54, 6.31, 19.07], [-3.29, 2.36, 20.88], [-1.16, 6.3, 20.91], [-5.54, 3.14, 21.03], [1.09, 5.52, 21.06], [-2.27, 3.16, 22.88], [-4.42, 6.16, 22.9], [-2.25, 5.54, 22.9], [0.0, 2.25, 22.97], [1.05, 5.37, 24.8], [-3.37, 2.34, 24.79], [-5.54, 3.0, 24.9], [-1.3, 6.29, 25.09], [0.06, 2.26, 26.71], [-4.55, 6.21, 26.88], [-2.3, 2.69, 26.9], [-2.36, 5.24, 26.92], [-5.16, 3.57, 28.02], [-0.84, 6.64, 27.8], [0.94, 5.65, 28.78], [-3.41, 2.22, 28.94], [-13.38, 11.73, 7.01], [-11.13, 8.76, 7.17], [-13.01, 9.71, 7.87], [-17.29, 6.58, 8.02], [-14.45, 8.61, 9.17], [-14.59, 6.15, 9.11], [-16.75, 9.39, 9.26], [-12.23, 5.5, 9.39], [-13.49, 9.48, 11.17], [-15.64, 12.47, 11.2], [-15.57, 5.55, 11.23], [-11.19, 8.56, 11.28], [-12.25, 5.4, 13.13], [-14.5, 8.7, 13.2], [-16.67, 9.32, 13.2], [-14.52, 6.31, 13.22], [-11.16, 8.67, 15.04], [-17.8, 6.3, 15.07], [-13.42, 9.46, 15.19], [-15.54, 5.52, 15.22], [-16.8, 9.47, 17.03], [-14.4, 6.16, 17.06], [-12.23, 5.54, 17.06], [-14.52, 8.56, 17.13], [-13.47, 11.72, 18.97], [-11.18, 8.7, 19.04], [-13.35, 9.32, 19.04], [-15.74, 12.63, 19.07], [-14.49, 8.67, 20.88], [-14.47, 6.3, 20.91], [-16.74, 9.46, 21.03], [-12.21, 5.52, 21.06], [-13.47, 9.47, 22.88], [-15.62, 12.48, 22.9], [-15.56, 5.54, 22.9], [-11.2, 8.56, 22.97], [-12.24, 5.4, 24.8], [-14.52, 8.67, 24.84], [-16.69, 9.3, 24.88], [-14.58, 6.28, 25.05], [-11.11, 8.6, 26.7], [-15.62, 12.48, 26.8], [-13.48, 8.96, 27.02], [-13.44, 11.56, 26.96], [-16.38, 9.73, 28.22], [-14.05, 6.65, 27.92], [-12.2, 5.7, 28.74], [-14.56, 8.51, 29.09], [-0.62, 3.5, 48.99], [0.45, 6.66, 49.0], [-15.17, 12.19, 46.6], [-16.23, 9.04, 46.61], [-0.61, 3.5, 44.1], [0.44, 6.66, 44.1], [-15.18, 12.18, 41.63], [-16.23, 9.02, 41.63], [-0.61, 3.5, 39.16], [0.44, 6.66, 39.16], [-15.18, 12.18, 36.68], [-16.23, 9.02, 36.68], [-0.7, 3.47, 34.26], [0.55, 6.6, 34.25], [-16.98, 6.28, 31.63], [-16.39, 9.59, 31.82], [-5.08, 5.08, 48.99], [-4.01, 8.24, 49.0], [-1.78, 7.45, 46.6], [-2.84, 4.3, 46.61], [-5.07, 5.08, 44.1], [-4.02, 8.24, 44.1], [-1.79, 7.45, 41.63], [-2.84, 4.29, 41.63], [-5.07, 5.08, 39.16], [-4.02, 8.24, 39.16], [-1.79, 7.45, 36.68], [-2.84, 4.29, 36.68], [-5.2, 4.85, 34.37], [-4.05, 7.95, 34.01], [-1.53, 6.6, 31.76], [-3.33, 3.79, 31.94], [-9.54, 6.66, 48.99], [-8.47, 9.81, 49.0], [-6.24, 9.03, 46.6], [-7.31, 5.88, 46.61], [-9.54, 6.66, 44.1], [-8.48, 9.81, 44.1], [-6.25, 9.02, 41.63], [-7.3, 5.87, 41.63], [-9.54, 6.66, 39.16], [-8.48, 9.81, 39.16], [-6.25, 9.02, 36.68], [-7.3, 5.87, 36.68], [-9.54, 6.77, 34.18], [-8.25, 9.85, 34.18], [-6.88, 2.63, 30.84], [-8.79, 5.49, 30.59], [-14.01, 8.24, 48.99], [-12.93, 11.39, 49.0], [-10.71, 10.61, 46.6], [-11.77, 7.46, 46.61], [-14.0, 8.24, 44.1], [-12.94, 11.39, 44.1], [-10.71, 10.6, 41.63], [-11.77, 7.45, 41.63], [-14.0, 8.24, 39.16], [-12.94, 11.39, 39.16], [-10.71, 10.6, 36.68], [-11.77, 7.45, 36.68], [-14.06, 8.45, 34.17], [-12.87, 11.55, 34.15], [-10.48, 10.58, 31.82], [-11.83, 7.57, 31.99]], "largest_force_eV_per_A": 0.07}, "notes_on_the_results": {"warnings": ["The joined cell has rearranged, moving an atom of Br in RbBr by 1.9 Å, and another search could end elsewhere."]}, "run_times": ["structure search with the learned potential PET-MAD and D3 (208 atoms): 568 s on 16 vCPUs (AMD EPYC).", "r²SCAN+rVV10 potentials and edges of a bulk crystal in our DFT code, 2 runs (2 to 12 atoms): 4 to 14 s each on 16 vCPUs (AMD EPYC).", "HSE06 band edges of a bulk crystal in our DFT code, 2 runs (2 to 12 atoms): 5 to 31 s each on 16 vCPUs (AMD EPYC).", "r²SCAN+rVV10 relaxation of a slab in our DFT code (208 atoms): 1,033 s on 60 vCPUs (Intel Xeon).", "r²SCAN+rVV10 single point of a slab in our DFT code (208 atoms): 295 s on 60 vCPUs (Intel Xeon).", "r²SCAN+rVV10 relaxation of a slab in our DFT code, 2 runs (64 to 144 atoms): 95 to 794 s each on 16 vCPUs (Intel Xeon).", "r²SCAN+rVV10 single point of a slab in our DFT code, 2 runs (64 to 144 atoms): 74 to 318 s each on 16 vCPUs (Intel Xeon)."]}